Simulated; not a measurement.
{"material": "P6₃/mmc Ti₂InN(0001) on Ibam SiSe₂(010)", "family": "metals on semiconductors and insulators", "design": {"substrate": "SiSe2", "film": "Ti2InN", "fit": 1}, "method": "One abrupt interface between two stoichiometric slabs in vacuum, at 0 K, with the film strained to the substrate. Indices are on the axes of each space group's standard setting. Each crystal was relaxed beforehand in r²SCAN+rVV10 in VASP. The learned potential PET-MAD ranked its faces and endings, and with D3 chose the arrangement, and but for magnetic metals and some other magnets set the film's thinning and inner displacements and each slab's far face, which DFT holds as they are. r²SCAN+rVV10 in our DFT code (PAW, 480 eV, dipole correction) relaxed up to 6 Å on each side of the interface, and the same atoms of each slab alone, for up to three pairs of endings. The values are those of the pair with the highest work of separation less the cost of its two cuts, which is the potential's less what the bare slabs gain in DFT. Band edges are those of the unstrained bulk crystals in HSE06, plus any spin–orbit shift from r²SCAN in VASP, lined up by the atoms' potentials in each slab's middle, and followed to the interface along any field there.", "check_against_measurements": {"summary": "The barriers were compared with published measurements on 249 pairs, whatever face was measured and with a pair's two barriers related by its measured gap, and were 0.45 eV off for electrons and 0.53 for holes (root mean square), with the largest misses on wide gaps. Their differences between two substrates under one metal beat predicting none, though for electrons only narrowly without the gaps of over 5 eV, but those between two metals on one substrate didn't: they were 0.44 eV off against 0.38, though 70% of those measured at 0.2 eV or more had the right sign. The works were compared with those of 62 pairs, mostly from liquid drops on ceramics or glass and then raised by 28% (the median by which the solid metals' calculated surface energies exceed their liquids' measured surface tensions), and were 0.76 J/m² too high on average, most of all on nitrides, SiC and diamond, and their differences were worse than predicting none (1.04 against 0.54 J/m²). The dipole is unchecked. Where two metals' barriers were calculated to differ by 0.65 eV or more, the measured difference was typically a third of that, so a ranking of metals is the calculation's, and may not hold in real contacts. The 25 electron barriers that were calculated at 0.6 eV or less, with 1.5 eV or more for holes, were 0.5 eV too low on average. About a fifth of the library was added after this comparison: most of its magnets, ordered alloys and semimetals, every crystal of over 24 atoms, and those with Pr, Nd or a noble gas. Eleven electron barriers with those metals, seven of them Cr's, were then 0.77 eV off, or 0.43 without Cr on BN, which was 2.2 eV too low. Three more were stopped unfinished.", "properties": {"electron barrier": {"bar": "missed, with an error in a change of substrate of 0.63 eV, against a bar of 0.40 and 1.31 for predicting no change", "least_change_taken_as_resolved": "0.65 eV"}, "hole barrier": {"bar": "missed, with an error in a change of substrate of 0.80 eV, against a bar of 0.40 and 1.71 for predicting no change", "least_change_taken_as_resolved": "0.8 eV"}}, "failed": {"a barrier's change between two metals on one substrate": "an error of 0.44 eV, against a bar of 0.40 and 0.38 for predicting no change", "work of separation": "an error in a change of 1.04 J/m², against a bar of 0.45 and 0.54 for predicting no change"}}, "known_limit": "Against measurements of liquid metals on crystals with a gap, this method's works of separation did worse than predicting no change. They are those of ideal, clean faces, and can be many times the measured ones, above all on diamond, SiC and nitrides. Our DFT code often warns that a k-mesh, which is shifted off Γ, lacks the crystal's symmetry. For 107 bulk crystals with that warning, the HSE06 gaps were within 0.1 eV of VASP's. Its effect on the slabs is untested.", "warnings": ["Nothing tests how far the two crystals would react in time, or whether this interface could be grown. Other faces, endings or oxygen contents can give very different values."], "caution": "Some of these results are doubtful; see the notes after them.", "substrate": {"formula": "SiSe2", "space_group": "Ibam", "lattice_lengths_A": [6.008, 9.642, 5.851], "face": "(010)", "cells_in_the_ending": 1, "outer_planes_before_relaxing": "Se₂, Si₂ at 1.2 Å, Se₂ at 2.4 Å", "on_the_relaxed_bare_face": "each element's outermost atom lies at a depth of 0.0 Å for Se and 1.2 Å for Si", "hse06_gap_eV": 2.66, "r2scan_rvv10_gap_without_spin_orbit_coupling_eV": 2.04, "spin_orbit_coupling_included": true, "bare_ionisation_energy_eV": 6.22, "bare_electron_affinity_eV": 3.56}, "film": {"formula": "Ti2InN", "space_group": "P6_3/mmc", "lattice_lengths_A": [3.065, 3.065, 13.999], "face": "(0001)", "cells_in_the_ending": 1, "outer_planes_before_relaxing": "Ti, N at 1.1 Å, Ti at 2.2 Å", "on_the_relaxed_bare_face": "each element's outermost atom lies at a depth of 0.0 Å for Ti, 1.1 Å for N and 4.6 Å for In", "note": "The lattice lengths are the unstrained crystal's, and the bare levels the strained film's.", "bare_work_function_eV": 4.87}, "fit": "13 cells of Ti₂InN(0001) on 3 of SiSe₂(010), with [4-510] along [101], in 105.4 Å² and 176 atoms; the film is strained by +4.8% and −4.9% in the plane and +0.2% along its normal", "values": {"electron_barrier_eV": 1.41, "hole_barrier_eV": 1.25, "work_of_separation_J_per_m2": 2.91, "shortest_distance_across_A": 2.44, "interface_dipole_eV": -0.09}, "standard_errors": {}, "definitions": {"electron_barrier_eV": "The substrate's conduction edge less the Fermi level.", "hole_barrier_eV": "The Fermi level less the substrate's valence edge.", "work_of_separation_J_per_m2": "The energy to part the interface into two relaxed slabs, with the film still strained.", "shortest_distance_across_A": "The shortest distance between an atom of the substrate and one of the film.", "interface_dipole_eV": "How far joining raises the film's levels against the substrate's, from where a common vacuum level puts them."}, "search": ["the learned potential PET-MAD, with D3's dispersion, relaxed 32 placings of 2 pairs of endings, and has a work of separation of 3.19 J/m² for this one", "SiSe₂ ends, before relaxing and in one cell of its face, in Se₂, Si₂ at 1.2 Å, Se₂ at 2.4 Å", "Ti₂InN ends, before relaxing and in one cell of its face, in Ti, N at 1.1 Å, Ti at 2.2 Å"], "other_endings": [], "bonding": "shortest distance across 2.44 Å (Ti–Se, the film's atom first); contacts within 1.17 times their covalent radii and 0.7 Å of both atoms' shortest: Ti–Se 18.0 per nm² at 2.44–2.75 Å, Ti–Si 13.3 per nm² at 2.49–3.04 Å", "structure": {"cell_A": [[5.851, 6.008, 0.0], [-11.702, 6.008, 0.0], [0.0, 0.0, 43.2]], "symbols": "Se Se Si Si Se Se Se Se Si Si Se Se Se Se Si Si Se Se Se Se Si Si Se Se Se Se Si Si Se Se Se Se Si Si Se Se Se Se Si Si Se Se Se Se Si Si Se Se Se Se Si Si Se Se Se Se Si Si Se Se Se Se Si Si Se Se Se Se Si Si Se Se In Ti N Ti In Ti N Ti In Ti N Ti In Ti N Ti In Ti N Ti In Ti N Ti In Ti N Ti In Ti N Ti In Ti N Ti In Ti N Ti In Ti N Ti In Ti N Ti In Ti N Ti In Ti N Ti In Ti N Ti In Ti N Ti In Ti N Ti In Ti N Ti In Ti N Ti In Ti N Ti In Ti N Ti In Ti N Ti In Ti N Ti In Ti N Ti In Ti N Ti In Ti N Ti", "substrate_atoms": 72, "positions_from_the_learned_potential_A": [[-5.85, 10.27, 6.62], [-2.93, 7.78, 6.61], [-1.46, 9.02, 7.84], [-4.39, 9.02, 7.83], [-5.85, 7.75, 9.04], [-2.93, 10.29, 9.05], [-2.93, 7.29, 11.5], [-5.85, 10.73, 11.5], [-4.39, 6.01, 12.7], [-1.46, 6.01, 12.7], [-8.78, 4.73, 13.89], [-5.85, 7.29, 13.89], [-5.85, 10.29, 16.32], [-2.93, 7.73, 16.32], [-1.46, 9.01, 17.52], [-4.39, 9.01, 17.52], [-5.85, 7.73, 18.71], [-2.93, 10.29, 18.71], [-2.83, 7.38, 21.06], [-5.92, 11.43, 21.13], [-4.12, 7.01, 22.88], [-1.35, 6.59, 22.71], [-3.05, 9.83, 23.08], [-6.27, 9.02, 23.12], [-0.0, 4.27, 6.62], [-8.78, 7.78, 6.61], [-7.31, 9.02, 7.84], [1.46, 3.01, 7.83], [-0.0, 1.74, 9.04], [2.92, 4.28, 9.05], [-8.78, 7.29, 11.5], [-0.0, 4.73, 11.5], [-10.24, 6.01, 12.7], [-7.31, 6.01, 12.7], [2.93, 4.73, 13.89], [-0.0, 1.28, 13.89], [0.0, 4.29, 16.32], [-8.78, 7.73, 16.32], [-7.31, 9.01, 17.52], [1.46, 3.0, 17.52], [-0.0, 1.72, 18.71], [2.93, 4.29, 18.71], [-8.8, 6.83, 21.0], [-0.42, 5.03, 21.25], [-10.22, 6.08, 22.65], [-7.58, 6.82, 22.88], [2.19, 3.08, 23.11], [-0.94, 2.23, 23.11], [-5.85, 4.27, 6.62], [-2.93, 1.77, 6.61], [-1.46, 3.01, 7.84], [-4.39, 3.01, 7.83], [-0.0, 7.75, 9.04], [-2.93, 4.28, 9.05], [2.93, 7.29, 11.5], [-5.85, 4.73, 11.5], [1.46, 6.01, 12.7], [4.39, 6.01, 12.7], [-2.93, 4.73, 13.89], [0.0, 7.29, 13.89], [-5.85, 4.29, 16.32], [-2.93, 1.72, 16.32], [-1.46, 3.0, 17.52], [-4.39, 3.0, 17.52], [-0.0, 7.73, 18.71], [-2.93, 4.29, 18.71], [2.54, 6.47, 21.37], [-5.81, 5.63, 22.14], [1.12, 5.48, 22.84], [4.24, 5.95, 22.75], [-3.01, 4.46, 23.21], [0.18, 8.53, 23.06], [-6.32, 9.2, 36.59], [-4.67, 8.6, 34.12], [-4.81, 10.31, 33.02], [-6.31, 9.24, 31.92], [-4.64, 8.64, 29.56], [-6.28, 9.23, 27.19], [-4.78, 10.32, 26.06], [-4.55, 8.62, 24.9], [2.23, 2.73, 36.59], [-7.82, 8.14, 34.12], [-7.97, 9.84, 33.02], [2.24, 2.77, 31.92], [-7.79, 8.18, 29.56], [2.24, 2.77, 27.21], [3.74, 3.85, 26.12], [-7.83, 8.18, 24.97], [-1.37, 7.36, 36.59], [0.29, 6.75, 34.12], [0.14, 8.46, 33.02], [-1.36, 7.39, 31.92], [0.31, 6.8, 29.56], [-1.37, 7.39, 27.22], [0.1, 8.43, 26.18], [0.21, 6.74, 24.95], [-4.52, 6.89, 36.59], [-2.87, 6.29, 34.12], [-3.01, 7.99, 33.02], [-4.51, 6.93, 31.92], [-2.84, 6.33, 29.56], [-4.51, 6.94, 27.19], [-2.98, 8.01, 26.09], [-2.83, 6.28, 24.98], [-7.67, 6.43, 36.59], [-6.02, 5.83, 34.12], [-6.16, 7.53, 33.02], [-7.66, 6.46, 31.92], [-5.99, 5.87, 29.56], [-7.65, 6.48, 27.2], [-6.14, 7.53, 26.08], [-5.99, 5.85, 24.95], [-10.82, 5.97, 36.59], [-9.17, 5.37, 34.12], [-9.32, 7.07, 33.02], [-10.81, 6.0, 31.92], [-9.14, 5.41, 29.56], [-10.81, 6.01, 27.17], [-9.31, 7.1, 26.1], [-9.13, 5.44, 24.96], [0.43, 5.05, 36.59], [2.09, 4.44, 34.12], [1.94, 6.15, 33.02], [0.44, 5.08, 31.92], [2.11, 4.48, 29.56], [0.41, 5.06, 27.22], [1.91, 6.16, 26.15], [2.04, 4.48, 25.08], [-2.72, 4.58, 36.59], [-1.07, 3.98, 34.12], [-1.21, 5.68, 33.02], [-2.71, 4.62, 31.92], [-1.04, 4.02, 29.56], [-2.73, 4.61, 27.21], [-1.22, 5.67, 26.12], [-1.17, 3.92, 25.0], [-5.87, 4.12, 36.59], [-4.22, 3.52, 34.12], [-4.36, 5.22, 33.02], [-5.86, 4.15, 31.92], [-4.19, 3.56, 29.56], [-5.88, 4.17, 27.21], [-4.37, 5.22, 26.1], [-4.28, 3.48, 25.06], [-3.17, 9.67, 36.59], [-1.52, 9.06, 34.12], [-7.52, 4.76, 33.02], [-3.16, 9.7, 31.92], [-1.49, 9.11, 29.56], [-3.15, 9.72, 27.19], [-7.51, 4.79, 26.07], [-1.49, 9.09, 24.96], [-0.92, 2.27, 36.59], [0.74, 1.67, 34.12], [0.59, 3.37, 33.02], [-0.91, 2.31, 31.92], [0.76, 1.71, 29.56], [-0.89, 2.29, 27.19], [0.57, 3.37, 26.08], [0.79, 1.71, 24.86], [1.78, 7.82, 36.59], [3.44, 7.21, 34.12], [-2.56, 2.91, 33.02], [1.79, 7.85, 31.92], [-2.39, 1.25, 29.56], [1.78, 7.84, 27.22], [-2.59, 2.88, 26.11], [3.48, 7.18, 25.01], [3.58, 5.51, 36.59], [-6.47, 10.91, 34.12], [-0.76, 0.6, 33.02], [3.59, 5.54, 31.92], [-6.44, 10.95, 29.56], [3.61, 5.54, 27.22], [-0.74, 0.59, 26.06], [-6.47, 10.84, 24.97]], "relaxed_positions_A": [[-5.85, 10.27, 6.62], [-2.93, 7.78, 6.61], [-1.46, 9.02, 7.84], [-4.39, 9.02, 7.83], [-5.85, 7.75, 9.04], [-2.93, 10.29, 9.05], [-2.93, 7.29, 11.5], [-5.85, 10.73, 11.5], [-4.39, 6.01, 12.7], [-1.46, 6.01, 12.7], [-8.78, 4.73, 13.89], [-5.85, 7.29, 13.89], [-5.85, 10.29, 16.32], [-2.93, 7.73, 16.32], [-1.46, 9.01, 17.52], [-4.39, 9.01, 17.52], [-5.85, 7.73, 18.71], [-2.93, 10.29, 18.71], [-2.81, 7.35, 21.05], [-5.87, 11.37, 21.05], [-4.09, 7.02, 22.9], [-1.37, 6.55, 22.77], [-3.01, 9.82, 23.07], [-6.26, 9.02, 23.12], [-0.0, 4.27, 6.62], [-8.78, 7.78, 6.61], [-7.31, 9.02, 7.84], [1.46, 3.01, 7.83], [-0.0, 1.74, 9.04], [2.92, 4.28, 9.05], [-8.78, 7.29, 11.5], [0.0, 4.73, 11.5], [-10.24, 6.01, 12.7], [-7.31, 6.01, 12.7], [2.93, 4.73, 13.89], [0.0, 1.28, 13.89], [0.0, 4.29, 16.32], [-8.78, 7.73, 16.32], [-7.31, 9.01, 17.52], [1.46, 3.0, 17.52], [0.0, 1.72, 18.71], [2.93, 4.29, 18.71], [-8.78, 6.86, 20.95], [-0.4, 5.05, 21.26], [-10.17, 5.97, 22.6], [-7.61, 6.91, 22.87], [2.17, 3.04, 23.15], [-0.92, 2.21, 23.11], [-5.85, 4.27, 6.62], [-2.93, 1.77, 6.61], [-1.46, 3.01, 7.84], [-4.39, 3.01, 7.83], [-0.0, 7.75, 9.04], [-2.93, 4.28, 9.05], [2.93, 7.29, 11.5], [-5.85, 4.73, 11.5], [1.46, 6.01, 12.7], [4.39, 6.01, 12.7], [-2.93, 4.73, 13.89], [0.0, 7.29, 13.89], [-5.85, 4.29, 16.32], [-2.93, 1.72, 16.32], [-1.46, 3.0, 17.52], [-4.39, 3.0, 17.52], [0.0, 7.73, 18.71], [-2.93, 4.29, 18.71], [2.6, 6.38, 21.41], [-5.83, 5.63, 22.22], [1.13, 5.45, 22.89], [4.35, 5.85, 22.75], [-3.02, 4.43, 23.21], [0.23, 8.49, 23.1], [-6.31, 9.24, 36.66], [-4.66, 8.63, 34.19], [-4.81, 10.34, 33.09], [-6.31, 9.27, 31.98], [-4.64, 8.68, 29.63], [-6.29, 9.22, 27.22], [-4.79, 10.33, 26.11], [-4.56, 8.64, 24.93], [2.24, 2.77, 36.66], [-7.81, 8.17, 34.19], [-7.96, 9.88, 33.09], [2.25, 2.8, 31.98], [-7.79, 8.22, 29.63], [2.23, 2.76, 27.26], [3.73, 3.85, 26.19], [-7.85, 8.19, 25.0], [-1.36, 7.39, 36.66], [0.29, 6.79, 34.19], [0.14, 8.49, 33.09], [-1.36, 7.42, 31.98], [0.31, 6.83, 29.63], [-1.38, 7.39, 27.27], [0.09, 8.43, 26.22], [0.23, 6.73, 25.0], [-4.51, 6.93, 36.66], [-2.86, 6.32, 34.19], [-3.01, 8.03, 33.09], [-4.51, 6.96, 31.98], [-2.84, 6.37, 29.63], [-4.49, 6.95, 27.23], [-2.98, 8.0, 26.12], [-2.83, 6.24, 25.0], [-7.66, 6.47, 36.66], [-6.01, 5.86, 34.19], [-6.16, 7.57, 33.09], [-7.66, 6.5, 31.98], [-5.99, 5.9, 29.63], [-7.66, 6.48, 27.25], [-6.15, 7.52, 26.11], [-6.01, 5.87, 24.96], [-10.82, 6.0, 36.66], [-9.16, 5.4, 34.19], [-9.31, 7.1, 33.09], [-10.81, 6.04, 31.98], [-9.14, 5.44, 29.63], [-10.81, 6.02, 27.21], [-9.31, 7.09, 26.12], [-9.15, 5.44, 24.96], [0.44, 5.08, 36.66], [2.09, 4.47, 34.19], [1.94, 6.18, 33.09], [0.44, 5.11, 31.98], [2.11, 4.52, 29.63], [0.4, 5.06, 27.27], [1.9, 6.16, 26.22], [2.05, 4.48, 25.11], [-2.71, 4.62, 36.66], [-1.06, 4.01, 34.19], [-1.21, 5.72, 33.09], [-2.71, 4.65, 31.98], [-1.04, 4.06, 29.63], [-2.74, 4.62, 27.25], [-1.21, 5.67, 26.18], [-1.16, 3.93, 25.01], [-5.86, 4.15, 36.66], [-4.21, 3.55, 34.19], [-4.36, 5.26, 33.09], [-5.86, 4.19, 31.98], [-4.19, 3.59, 29.63], [-5.89, 4.17, 27.24], [-4.4, 5.22, 26.14], [-4.28, 3.48, 25.09], [-3.16, 9.7, 36.66], [-1.51, 9.1, 34.19], [-7.51, 4.79, 33.09], [-3.16, 9.73, 31.98], [-1.49, 9.14, 29.63], [-3.15, 9.73, 27.21], [-7.49, 4.79, 26.09], [-1.49, 9.07, 24.99], [-0.91, 2.31, 36.66], [0.74, 1.7, 34.19], [0.59, 3.41, 33.09], [-0.91, 2.34, 31.98], [0.76, 1.75, 29.63], [-0.91, 2.29, 27.24], [0.57, 3.37, 26.15], [0.75, 1.72, 24.93], [1.79, 7.85, 36.66], [3.44, 7.25, 34.19], [-2.56, 2.94, 33.09], [1.8, 7.88, 31.98], [-2.39, 1.28, 29.63], [1.79, 7.85, 27.26], [-2.57, 2.89, 26.15], [3.45, 7.16, 25.01], [3.59, 5.54, 36.66], [-6.46, 10.94, 34.19], [-0.76, 0.63, 33.09], [3.6, 5.57, 31.98], [-6.44, 10.99, 29.63], [3.59, 5.54, 27.27], [-0.78, 0.59, 26.11], [-6.5, 10.83, 24.99]], "largest_force_eV_per_A": 0.021}, "notes_on_the_results": {"warnings": ["The joined cell has rearranged, moving an atom of Se in SiSe₂ by 1.9 Å, and another search could end elsewhere.", "The crystals have begun to react or mix, and the values include that. These atoms have lost at least half of their shortest bonds to their own crystal, and are bonded to the other: 3 Se of SiSe₂ (from Si to Ti)."]}, "run_times": ["structure search with the learned potential PET-MAD and D3 (176 atoms): 235 s on 16 vCPUs (Intel Xeon).", "r²SCAN+rVV10 potentials and edges of a bulk crystal in our DFT code (6 atoms): 6 s on 16 vCPUs (AMD EPYC).", "HSE06 band edges of a bulk crystal in our DFT code (6 atoms): 11 s on 16 vCPUs (AMD EPYC).", "r²SCAN+rVV10 relaxation of a slab in our DFT code, 3 runs (72 to 176 atoms): 29 to 388 s each on 16 vCPUs (AMD EPYC, Intel Xeon).", "r²SCAN+rVV10 single point of a slab in our DFT code (176 atoms): 469 s on 60 vCPUs (Intel Xeon).", "r²SCAN+rVV10 single point of a slab in our DFT code, 2 runs (72 to 104 atoms): 122 to 232 s each on 16 vCPUs (Intel Xeon)."]}